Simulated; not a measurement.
{"property": "how strain changes a point defect's energies", "host": "α-quartz", "formula": "SiO2", "defect": "As on a site of Si paired with an interstitial H", "symbol": "As_Si–H_i", "method": "Plane-wave PAW DFT, in a supercell of 144 sites with one k-point away from Γ, Gaussian smearing of 0.01 eV and no symmetry, at 0 K and without vibrations, dispersion or spin–orbit coupling. Each charge starts from its own lowest site, structure and spin, which a search of many sites, rebonded shapes and random moves had found in r²SCAN and HSE06, without strain and with an older build. HSE06 relaxed the atoms to 0.005 eV/Å without strain, and to 0.01 at each strain of the series. DD-r²SCAN and r²SCAN each moved the atoms again, without strain. Each method has its own lattice and elastic constants, and its cutoff's middle is 510 eV in HSE06, 570 eV in DD-r²SCAN and 570 eV in r²SCAN. DD-r²SCAN is a dielectric-dependent global hybrid on r²SCAN, whose 41.7% of exact exchange is the inverse of r²SCAN's optical permittivity. G₀W₀ gives only the slope of the host's gap, on r²SCAN's orbitals and lattice and among 4×4×2 k-points, and warned that its gap or screening isn't converged. Each relaxed cell was searched for lower electronic states. A strained one starts from the unstrained structure and magnetic order, so another form may come lower under strain. Dipoles come from the stress less the perfect supercell's, averaged over the defect's own symmetry. Charged formation energies have Kumagai and Oba's correction, with r²SCAN's static permittivity and its slope in the strain. Their dipoles take the band edge's own slope, in place of the program's estimated offset.", "known_error": "Against measurements, and as a share of their mean size, HSE06 missed the volumes of 12 dopants in Si, Ge, GaAs and diamond by 20% on average, the pressure shifts of 16 levels in Si, Ge, GaAs and InP by 19%, and the traceless dipoles of 6 defects in Si and diamond by 26%, with every clear sign right. Most of those levels' shifts are largely the band's own. No other host was checked, and so no oxide or nitride.", "definitions": "Strain and stress are positive in tension. The conventional cell's a lies along x and its b in the plane of x and y, and tensors are listed as xx, yy, zz, yz, xz and xy. The elastic dipole is minus the formation energy's slope in the strain, with the atoms' chemical potentials fixed. The relaxation volume is that energy's slope in the pressure, where 1 Å³ is 6.24 meV/GPa. It's the crystal's change of volume at a fixed number of sites. An atom's listed neighbours are only its nearest, and may leave out bonds that are over about a tenth longer. A charged defect's values depend on where its electrons go, and have the Fermi level tied to the valence band's top unless they name the conduction band. Where a strain splits either edge, dipoles and slopes take its mean, while the series takes the highest valence state and the lowest conduction one. Under biaxial strain the crystal is a film on the named plane with a free face, and under uniaxial stress a bar along the named direction with free sides, both by linear elasticity. Slopes are for the printed orientation under each equivalent plane or direction. The series takes at each sign the one that lowers the energy most, as if the defect could turn. Each charge is oriented and turned by itself, so the difference of two charges' printed slopes needn't be a level's. The values hold only for the printed form and its copies under the host's symmetry. Any form on an unlike site or along an unlike bond wasn't strained, though it can lie close in energy and have slopes of the other sign.", "notes": ["In this host relaxation volumes, and the slopes that follow from them, can depend on the supercell's size. In r²SCAN a larger supercell changed 5 of 14 tested states' relaxation volumes in this host by 12 to 26%.", "A charged state's volume from the pressure series' energies is rough in this host. A level that involves a strongly relaxed state can depend on the cell. ", "At the charge -2: In the search this pair lay above its separated parts at every Fermi level, so it isn't bound, and would last only while they can't move.", "By the search it can also take the charge +2, at which it wasn't strained.", "At a biaxial strain of +2% in HSE06, the charge -2 may have changed its form, as an atom moved 0.42 Å."], "host_crystal": {"space_group": "P3_221", "a_b_c_Å": {"HSE06": [4.982, 4.982, 5.467], "DD-r²SCAN": [4.904, 4.904, 5.392], "r²SCAN": [4.919, 4.919, 5.416]}, "volume_per_atom_Å3": {"HSE06": 13.06, "DD-r²SCAN": 12.48, "r²SCAN": 12.61}, "bulk_modulus_GPa": {"HSE06": 32, "DD-r²SCAN": 36, "r²SCAN": 38}, "elastic_constants_in_HSE06_GPa": {"C11": 87, "C12": -3, "C13": 7, "C14": 20, "C24": -20, "C33": 94, "C44": 55, "C56": 20, "C66": 45}, "band_gap_eV": {"HSE06": 7.7, "DD-r²SCAN": 10.63, "r²SCAN": 6.61}, "gap_under_pressure_meV_per_GPa": {"HSE06": 105.0, "DD-r²SCAN": 129.0, "r²SCAN": 93.1, "G₀W₀": 77.2}, "dipole_to_add_per_unit_charge_for_the_conduction_band_in_HSE06_eV": [3.5, 3.5, 3.0, 0.0, 0.0, 0.0]}, "states": [{"charge": 0, "net_spin_μB": 0, "structure_in_HSE06": {"point_group_within_0.1_Å": "1", "in_words": "One H has 1 O at 0.96 Å, and lies 0.72 Å from a site of O, which in the perfect crystal has 2 neighbours at a mean 1.61 Å. One As lies between the sites, with 3 O at 1.77 to 1.78 Å. One O has 1 H at 0.96 Å and 1 Si at 1.60 Å, and lies 0.46 Å from a site of O, which in the perfect crystal has 2 neighbours at a mean 1.61 Å. A site of Si, which in the perfect crystal has 4 neighbours at a mean 1.61 Å, is empty, with 1 H at 1.37 Å, 3 O at 1.54 to 1.66 Å and 1 O at 1.98 Å from its middle. The host's other largest moves are O by 0.40 Å and O by 0.34 Å.", "nearest_atoms_Å": ["O -0.16 1.40 -0.66", "H -0.44 0.80 0.04", "As 0.32 -1.70 0.69", "O -1.06 -0.61 0.93", "Si -1.24 1.79 -1.78", "O 1.55 -0.44 0.95", "O 0.32 -1.62 -1.08"]}, "Bader_charges_and_volumes_in_HSE06": "H +0.64 e and 1.6 Å³; As +1.93 e and 14.3 Å³; O -1.48 e and 18.8 Å³; the perfect host's O -1.68 e and 18.2 Å³; the perfect host's Si +3.35 e and 2.7 Å³", "elastic_dipole_eV": {"HSE06": [4.6, 6.2, 3.6, -4.3, 0.3, -2.6], "DD-r²SCAN": [6.2, 6.7, 4.3, -4.0, 0.3, -2.4], "r²SCAN": [6.9, 6.7, 4.6, -3.2, 0.4, -2.2]}, "relaxation_volume_Å3": {"HSE06": 24.6, "DD-r²SCAN": 26.1, "r²SCAN": 26.1}, "slopes_of_the_formation_energy": {"meV_per_%_of_biaxial_strain": {"(0 0 1)": {"HSE06": -103, "DD-r²SCAN": -123, "r²SCAN": -125}}, "meV_per_%_of_strain_under_uniaxial_stress": {"[1 0 0]": {"HSE06": -57, "DD-r²SCAN": -66, "r²SCAN": -65}, "[1 1 0]": {"HSE06": -21, "DD-r²SCAN": -21, "r²SCAN": -22}, "[0 1 0]": {"HSE06": -70, "DD-r²SCAN": -71, "r²SCAN": -70}}}}, {"charge": -2, "net_spin_μB": 0, "structure_in_HSE06": {"point_group_within_0.1_Å": "1", "in_words": "One As has 1 H at 1.56 Å and 3 O at 1.84 to 2.03 Å, and lies 0.58 Å from a site of Si, which in the perfect crystal has 4 neighbours at a mean 1.61 Å. One H lies between the sites, with 1 As at 1.56 Å. One O lies between the sites, with 1 Si at 1.56 Å. A site of O, which in the perfect crystal has 2 neighbours at a mean 1.61 Å, is empty, with 1 As at 1.32 Å and 1 Si at 1.81 Å from its middle. A site of O, which in the perfect crystal has 2 neighbours at a mean 1.61 Å, is empty, with 1 As at 1.40 Å and 1 Si at 1.81 Å from its middle. In all, the count of empty sites is 2, and that of guests and atoms off their own sites 4. The host's other largest moves are O by 0.64 Å, O by 0.50 Å, O by 0.47 Å and O by 0.43 Å.", "nearest_atoms_Å": ["As -0.02 0.38 -0.07", "O -0.79 0.47 1.81", "O 0.87 0.05 -1.79", "H 0.46 -1.04 0.36", "Si -2.31 0.80 1.94", "Si 1.56 -1.31 -2.15", "O 1.53 1.12 0.57", "O -0.33 2.84 -0.59", "O 2.58 -0.92 -3.36", "O -3.15 -0.49 2.47", "O -4.70 -0.53 4.56"]}, "Bader_charges_and_volumes_in_HSE06": "As +1.69 e and 15.4 Å³; H -0.38 e and 7.9 Å³; O -1.55 e and 17.1 Å³", "elastic_dipole_eV": {"HSE06": [4.4, 7.2, 7.7, -1.1, -8.9, -6.6], "DD-r²SCAN": [4.0, 8.2, 8.4, -2.1, -10.3, -7.0], "r²SCAN": [4.5, 8.0, 8.6, -1.6, -9.6, -6.2]}, "relaxation_volume_Å3": {"HSE06": 31.7, "DD-r²SCAN": 30.1, "r²SCAN": 29.0}, "relaxation_volume_with_the_Fermi_level_at_the_conduction_band_Å3": {"HSE06": -1.9, "DD-r²SCAN": -11.2, "r²SCAN": -0.9}, "slopes_of_the_formation_energy": {"meV_per_%_of_biaxial_strain": {"(0 0 1)": {"HSE06": -104, "DD-r²SCAN": -109, "r²SCAN": -105}}, "meV_per_%_of_strain_under_uniaxial_stress": {"[1 0 0]": {"HSE06": -39, "DD-r²SCAN": -31, "r²SCAN": -29}, "[1 1 0]": {"HSE06": -25, "DD-r²SCAN": -22, "r²SCAN": -18}, "[0 1 0]": {"HSE06": -86, "DD-r²SCAN": -87, "r²SCAN": -85}}}}], "levels": [{"transition": "(0/-2)", "above_the_valence_band_eV": {"HSE06": 6.92, "DD-r²SCAN": 8.8, "r²SCAN": 5.96}, "growth_of_its_distance_from_the_valence_band_meV_per_GPa": {"HSE06": 22, "DD-r²SCAN": 12, "r²SCAN": 9}, "growth_of_its_distance_from_the_conduction_band_meV_per_GPa": {"HSE06": 83, "DD-r²SCAN": 117, "r²SCAN": 84}}], "agreement_of_the_methods": "Each of the defect's volumes and slopes has 3 methods. Of the 13 that aren't close to zero, they agree on every sign, and their range is a median 13% of the largest size. They agree on the order of the charges' volumes.", "series_in_HSE06": {"hydrostatic_pressure": {"volume_change_%": [-1.5, 0.0, 1.5], "pressure_GPa": [0.52, 0.0, -0.45], "band_gap_eV": [7.754, 7.702, 7.649], "charge_0": {"change_in_formation_energy_meV": [76, 0, -69], "mean_distance_from_H_to_its_1_nearest_O_Å": [0.964, 0.964, 0.964], "mean_distance_from_As_to_its_3_nearest_O_Å": [1.771, 1.772, 1.773]}, "charge_-2": {"change_in_formation_energy_meV": [91, 0, -99], "mean_distance_from_As_to_its_1_nearest_H_Å": [1.555, 1.556, 1.556], "mean_distance_from_H_to_its_1_nearest_As_Å": [1.555, 1.556, 1.556]}, "(0/-2)_above_the_valence_band_eV": [6.928, 6.906]}, "biaxial_strain_on_(0 0 1)": {"strain_%": [-2.0, -1.0, 0.0, 1.0, 2.0], "stress_GPa": [-1.82, -0.88, 0.0, 0.78, 1.53], "volume_change_per_unit_strain": 1.85, "band_gap_eV": [7.834, 7.768, 7.702, 7.633, 7.55], "rise_of_the_valence_top_beyond_its_mean_slope_meV": [-1, -1, 0, 4, 21], "charge_0": {"change_in_formation_energy_meV": [225, 108, 0, -97, -181], "mean_distance_from_H_to_its_1_nearest_O_Å": [0.964, 0.964, 0.964, 0.964, 0.965], "mean_distance_from_As_to_its_3_nearest_O_Å": [1.771, 1.771, 1.772, 1.774, 1.775]}, "charge_-2": {"change_in_formation_energy_meV": [193, 98, 0, -119, -272], "mean_distance_from_As_to_its_1_nearest_H_Å": [1.553, 1.555, 1.556, 1.555, 1.556], "mean_distance_from_H_to_its_1_nearest_As_Å": [1.553, 1.555, 1.556, 1.555, 1.556]}}, "uniaxial_stress_along_[1 0 0]_unless_another_is_named": {"strain_%": [-1.0, 0.0, 1.0], "stress_GPa": [-0.8, 0.0, 0.8], "volume_change_per_unit_strain": 0.89, "band_gap_eV": [7.733, 7.702, 7.657], "rise_of_the_valence_top_beyond_its_mean_slope_meV": [0, 0, 13], "charge_0": {"direction": ["[1 1 0]", null, "[0 1 0]"], "change_in_formation_energy_meV": [23, 0, -71], "mean_distance_from_H_to_its_1_nearest_O_Å": [0.964, 0.964, 0.964], "mean_distance_from_As_to_its_3_nearest_O_Å": [1.772, 1.772, 1.772]}, "charge_-2": {"direction": ["[1 1 0]", null, "[0 1 0]"], "change_in_formation_energy_meV": [25, 0, -111], "mean_distance_from_As_to_its_1_nearest_H_Å": [1.554, 1.556, 1.555], "mean_distance_from_H_to_its_1_nearest_As_Å": [1.554, 1.556, 1.555]}}}, "run_times": ["HSE06 relaxation and search for lower states of the perfect supercell, in the DFT code (144 atoms): 24 s on one H200.", "HSE06 relaxation and search for lower states, in the DFT code, 2 runs (145 atoms): 33 to 40 s each on one H200.", "HSE06 relaxations and searches for lower states under strain of the perfect supercell, in the DFT code, 2 runs (144 atoms): 36 to 37 s each on one H100.", "HSE06 relaxations and searches for lower states under strain of the perfect supercell, in the DFT code, 2 runs (144 atoms): 38 to 68 s each on one H200.", "HSE06 relaxations and searches for lower states under strain, in the DFT code, 2 runs (145 atoms): 151 to 178 s each on one H200.", "DD-r²SCAN relaxation and search for lower states of the perfect supercell, in the DFT code (144 atoms): 47 s on one H200.", "DD-r²SCAN relaxation and search for lower states, in the DFT code, 2 runs (145 atoms): 35 to 50 s each on one H200.", "r²SCAN relaxation and search for lower states of the perfect supercell, in the DFT code (144 atoms): 97 s on 8 vCPUs (AMD EPYC).", "r²SCAN relaxation and search for lower states, in the DFT code, 2 runs (145 atoms): 140 to 158 s each on 8 vCPUs (AMD EPYC)."]}